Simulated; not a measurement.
{"series": "Adsorption of compounds of Ti on hydroxylated α-Al₂O₃(0001), with 15.3 bridging OH per nm²", "what_changes": "the ligands", "about": "These values are gathered from the members' own records, and the series may have further members that aren't given here. A pair of members is compared in the methods that have both. The methods disagree on it if two put it in opposite orders, each by more than any stated margin, and it's otherwise too close to tell if one is within that margin. Signs are counted likewise. A percentage is null where the mean size is within the margin. Agreement between methods doesn't show that they're right.", "quantities": [{"quantity": "adsorption energy, in eV", "methods_and_checks": ["Plane-wave PAW DFT, with one adsorbate in a periodic slab's cell. A learned potential proposed the poses, r²SCAN+rVV10 relaxed the best, and the other functionals took its lowest structure, which they relaxed again on metals and left as it was elsewhere, so another form may be lower in them. Each value is for the lowest structure found in which the adsorbate stays whole, counted from the clean slab and the free adsorbate, and is negative for binding. A member that reacted in every start, or in effect in its lowest structure, is missing. Reactions weren't searched for and no barrier was calculated, so a member with no remark on a lower product may be only metastable too. Members can also differ in their cell, as each one's coverage shows, and unlike surfaces in their slab's thickness and in how fully they're ended."], "members": [{"member": "TiF4", "note": "0.7 per nm²; Ti bonded to the surface's O at 2.30 Å, hydrogen-bonded; its class is unchecked against measurements", "r²SCAN+rVV10": -1.34, "rev-vdW-DF2": -0.96, "RPBE-D3": -0.81, "HSE06-D3": -1.28, "ωB97M-V": -1.21}, {"member": "TiCl4", "note": "0.7 per nm²; Ti bonded to the surface's O at 2.11 Å, hydrogen-bonded; its class is unchecked against measurements", "r²SCAN+rVV10": -1.43, "rev-vdW-DF2": -1.22, "RPBE-D3": -1.16, "HSE06-D3": -1.68, "ωB97M-V": -1.47}, {"member": "TiBr4", "note": "0.7 per nm²; Ti bonded to the surface's O at 2.12 Å, hydrogen-bonded; its class is unchecked against measurements", "r²SCAN+rVV10": -1.51, "rev-vdW-DF2": -1.29, "RPBE-D3": -1.31, "HSE06-D3": -1.92, "ωB97M-V": -1.62}, {"member": "TiI4", "note": "0.7 per nm²; Ti bonded to the surface's O at 2.14 Å, hydrogen-bonded; its class is unchecked against measurements", "r²SCAN+rVV10": -1.63, "rev-vdW-DF2": -1.43, "RPBE-D3": -1.48, "HSE06-D3": -2.29, "ωB97M-V": -1.89}, {"member": "Ti(OMe)4", "note": "0.7 per nm²; Ti bonded to the surface's O at 2.24 Å, hydrogen-bonded; counted from the monomer, though its vapour can be largely dimers; its class is unchecked against measurements", "r²SCAN+rVV10": -1.41, "rev-vdW-DF2": -1.18, "RPBE-D3": -1.31, "HSE06-D3": -1.44, "ωB97M-V": -1.4}, {"member": "TiCp2Cl2", "note": "0.7 per nm²; hydrogen-bonded; its class is unchecked against measurements", "r²SCAN+rVV10": -1.01, "rev-vdW-DF2": -0.88, "RPBE-D3": -1.02, "HSE06-D3": -1.17, "ωB97M-V": -1.09}, {"member": "TiCp(OMe)3", "note": "0.7 per nm²; hydrogen-bonded; its class is unchecked against measurements", "r²SCAN+rVV10": -1.02, "rev-vdW-DF2": -0.89, "RPBE-D3": -1.08, "HSE06-D3": -1.14, "ωB97M-V": -1.09}, {"member": "TiCp2Me2", "note": "0.7 per nm²; no bond to the surface; its class is unchecked against measurements", "r²SCAN+rVV10": -0.86, "rev-vdW-DF2": -0.74, "RPBE-D3": -0.89, "HSE06-D3": -0.98, "ωB97M-V": -0.94}, {"member": "Ti(OEt)4", "note": "0.7 per nm²; Ti bonded to the surface's O at 2.25 Å, hydrogen-bonded; counted from the monomer, though its vapour can be largely dimers; its class is unchecked against measurements", "r²SCAN+rVV10": -1.61, "rev-vdW-DF2": -1.38, "RPBE-D3": -1.53, "HSE06-D3": -1.71, "ωB97M-V": -1.65}, {"member": "TiCp(NMe2)3", "note": "0.7 per nm²; hydrogen-bonded; its class is unchecked against measurements", "r²SCAN+rVV10": -1.03, "rev-vdW-DF2": -0.84, "RPBE-D3": -1.06, "HSE06-D3": -1.13, "ωB97M-V": -1.15}, {"member": "Ti(C5Me5)(OMe)3", "note": "0.7 per nm²; hydrogen-bonded; its class is unchecked against measurements", "r²SCAN+rVV10": -1.12, "rev-vdW-DF2": -0.96, "RPBE-D3": -1.17, "HSE06-D3": -1.22, "ωB97M-V": -1.2}, {"member": "Ti(OiPr)4", "note": "0.7 per nm²; Ti bonded to the surface's O at 2.46 Å, hydrogen-bonded; its class is unchecked against measurements", "r²SCAN+rVV10": -1.68, "rev-vdW-DF2": -1.44, "RPBE-D3": -1.65, "HSE06-D3": -1.81, "ωB97M-V": -1.74}, {"member": "Ti(NEtMe)4", "note": "0.7 per nm²; no bond to the surface; its class is unchecked against measurements", "r²SCAN+rVV10": -1.03, "rev-vdW-DF2": -0.84, "RPBE-D3": -1.12, "HSE06-D3": -1.15, "ωB97M-V": -1.14}, {"member": "Ti(OtBu)4", "note": "0.7 per nm²; no bond to the surface; its class is unchecked against measurements", "r²SCAN+rVV10": -1.09, "rev-vdW-DF2": -0.94, "RPBE-D3": -1.19, "HSE06-D3": -1.25, "ωB97M-V": -1.2}, {"member": "Ti(NEt2)4", "note": "0.7 per nm²; no bond to the surface; its class is unchecked against measurements", "r²SCAN+rVV10": -1.22, "rev-vdW-DF2": -1.0, "RPBE-D3": -1.32, "HSE06-D3": -1.32, "ωB97M-V": -1.35}], "agreement": {"margin": 0.05, "all methods": {"on_each_member's_sign": {"agree": 15, "disagree": 0}, "on_each_pair's_order": {"agree": 71, "disagree": 13, "too_close_to_tell": 21}}, "rev-vdW-DF2 against r²SCAN+rVV10": {"on_each_member's_sign": {"agree": 15, "disagree": 0}, "on_each_pair's_order": {"agree": 90, "disagree": 0, "too_close_to_tell": 15}, "mean_difference": 0.2, "mean_absolute_difference_as_percent_of_the_mean_size": 15.8, "mean_absolute_difference_in_changes_between_members_as_percent_of_their_mean_size": 21.7}, "RPBE-D3 against r²SCAN+rVV10": {"on_each_member's_sign": {"agree": 15, "disagree": 0}, "on_each_pair's_order": {"agree": 79, "disagree": 9, "too_close_to_tell": 17}, "mean_difference": 0.0593, "mean_absolute_difference_as_percent_of_the_mean_size": 9.6, "mean_absolute_difference_in_changes_between_members_as_percent_of_their_mean_size": 58.9}, "HSE06-D3 against r²SCAN+rVV10": {"on_each_member's_sign": {"agree": 15, "disagree": 0}, "on_each_pair's_order": {"agree": 89, "disagree": 2, "too_close_to_tell": 14}, "mean_difference": -0.167, "mean_absolute_difference_as_percent_of_the_mean_size": 13.8, "mean_absolute_difference_in_changes_between_members_as_percent_of_their_mean_size": 52.2}, "ωB97M-V against r²SCAN+rVV10": {"on_each_member's_sign": {"agree": 15, "disagree": 0}, "on_each_pair's_order": {"agree": 88, "disagree": 1, "too_close_to_tell": 16}, "mean_difference": -0.0767, "mean_absolute_difference_as_percent_of_the_mean_size": 7.5, "mean_absolute_difference_in_changes_between_members_as_percent_of_their_mean_size": 27.3}}}]}